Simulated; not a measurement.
{"film": "amorphous In–Ga–Zn oxide (In:Ga:Zn = 2:1:3)", "defect": "two H in an oxygen vacancy", "series": "Pairs of H in oxygen vacancies in amorphous In–Ga–Zn oxide (In:Ga:Zn = 2:1:3), from site to site", "method": "Plane-wave PAW DFT in our DFT code, at the one k-point (¼, ¼, ¼) and at the film's own fixed lattice. r²SCAN found the structures, with the middle of a smooth cutoff at 330 eV in the searches and then at 540 eV. HSE06, DD-PBE0 and HISS are single points at those structures, at 510 eV. DD-PBE0 has 1/ε∞ = 0.26 of exact exchange, by the film's calculated ε∞, and HISS is a double range-separated hybrid. An even number of electrons was relaxed without spin, and then tested for a lower magnetic state in r²SCAN, but in the hybrids only at saddles with a narrow gap. \"HSE06, relaxed\" is no single point, but has each structure converged again in HSE06. At each charge DFT relaxed starting structures about the site, and for a full shell that stayed there a learned potential proposed more. The lowest form at the site was taken, which needn't be the lowest in the cell. Where hops were searched, it then settled, step by step, into any lower minimum that it reaches with its electrons kept, either over less than 0.2 eV or, if that minimum is no hop away, by a way no higher than its lowest hop. Values are for the settled form unless they say otherwise. At charge 0 only forms with both H on metals were searched, and others may lie lower. At +2, which was searched less widely, the pair is H₂, or one H on metal with a hydroxyl near it. A hop moves an O or H by over 1.5 Å to another site, or changes what an H is bonded to. It keeps any trapped electrons at every minimum and saddle on its way, and in r²SCAN has a barrier back of at least 0.15 eV. Its barrier is r²SCAN's highest saddle over the start, with no zero-point energy or correction for images. Where it has several, those within 0.1 eV of that one were tested too, and some lower ones, as where its prefactor is large. Its rate adds the waiting time over any of them that lengthens the wait by a quarter or more in some method. An untested one may still be the slowest. A rate is along that one way, and counts no time in any minimum but the start. A hop's end may fall further. A single hop may be undone, so these aren't the activation energies of diffusion. Climbing-image nudged elastic bands (NEBs) ran towards the likeliest neighbouring minima. A saddle was sought at each hump, and any that converged was relaxed down both sides, until saddles, or NEBs with no hump, joined the two ends, or a few rounds had run. The lowest hops found are given, with each sort of end in turn. Rates are from harmonic transition-state theory with quantum modes and no thermal expansion, times Skodje and Truhlar's tunnelling factor for a parabolic barrier. A prefactor is one saddle's rate divided by exp(−barrier/kT), so it includes the zero-point energy, which the barrier leaves out. Every method's rate has r²SCAN's prefactor, in which any other mode within 15 cm⁻¹ of zero counts as 15. The modes are the whole cell's, at the lower cutoff. Structures and charges are r²SCAN's. In, Ga and Zn count as bonded to O within 2.65, 2.35 and 2.5 Å, and to H within 2.45, 2.2 and 2.25. A bond to O is broken or made if it passes that by 0.15 Å on both sides. Coordinates are in Å from the O, the vacant site, the H or the middle of two H.", "film's_making": "The film is modelled by 7 cubic, periodic and stoichiometric cells of 162 atoms, with no surface and no hydrogen of their own. A learned potential cooled each from a melt, at 10 K/ps from 1,900 to 700 K, at no pressure. 3 more of this film's cells were dropped for beginning to crystallise. r²SCAN relaxed the cells to zero pressure, though a cube keeps a shear stress of about 1 GPa, and aged them: it put a vacancy (neutral, and +2) or a proton at each O, or a hydride beside each metal atom, relaxed, undid that and relaxed again, and kept any form that was over 0.04 eV lower with no O–O or metal–metal bond. A wider search can still find lower ones. A sputtered or ALD film isn't made so, and its structure may differ.", "known_errors": "At 34 sites r²SCAN's search was repeated with twice the effort and another seed. Of their 50 lowest barriers, 37 stayed within 0.05 eV. The rest moved by a median of 24%, and three several-fold, mostly as the defect began in another form. At the full cutoff and with opposite finite differences, 12 hops' r²SCAN prefactors moved by 0.08 of a decade (root mean square; 20%), but the harmonic approximation itself wasn't tested. Converged again in cells eight times as large, in r²SCAN at the lower cutoff, 61 barriers moved by 0.10 eV (root mean square; 12% of their mean), and most where the defect rearranges the film widely. Nine more had saddles whose filled level lay over r²SCAN's conduction edge or within 0.3 eV of it, and at least four of those ionised. Even with their electrons kept at the defect, the nine fell by 25% on average (17% in HSE06 at those structures), and two by over 75%. At the same structures, 31 r²SCAN barriers differed in VASP by 0.05 eV (root mean square; 6%). Against the RPA at the same structures, 36 barriers of defects with H were on average 12% lower in r²SCAN, and 7 to 8% in HSE06 and DD-PBE0, while HISS's scattered by 12%. For 24 of bare vacancies, the root mean square difference was 5% in HSE06 and DD-PBE0, 10% in r²SCAN and 14% in HISS.", "lab_check": "We found no measured barrier or rate that is known to be this defect's, so these values are unchecked. Models of films' anneals and transistors' drift that were built on like calculations have missed their tests against measurements.", "cell": {"atoms": "In24 Ga12 Zn36 O90", "side_Å": 12.69, "film's_density_g/cm³": 6.06}, "site": "cell 3, site 135 (In4), an O that was chosen at random, apart from its cell's others, but its defect then led to a lower form of the cell, in which it needn't be a typical one", "charges": [{"charge": "0", "start": {"vacant_O_site_in_the_perfect_film": {"its_metals_(and_how_many_O_each_has)": "In at 2.19 Å (6 O), In at 2.22 Å (6 O), In at 2.23 Å (5 O), In at 2.25 Å (6 O)", "Bader_charge_e": -1.3, "electron's_potential_energy_over_the_mean_at_O_eV": 0.17}, "hydrogen_is": "two H on metals", "hydrogen": [{"nearest_O_Å": 2.608, "its_metals": "In at 1.83 Å (5 O), In at 2.05 Å (5 O)", "other_H_Å": 2.381, "Bader_charge_e": -0.46}, {"nearest_O_Å": 2.391, "its_metals": "In at 1.74 Å (4 O)", "other_H_Å": 2.381, "Bader_charge_e": -0.4}]}, "search": "61 relaxations at neighbouring places, 17 NEBs and 30 saddles", "ionising": "It can give electrons to the conduction band, as it becomes one H on metal and a hydroxyl. In r²SCAN the lowest such way found has its top 0.93 eV over the start. That is only an upper bound, and has no rate, since the band lies well over its true edge at this k-point.", "hops": [{"hop": "H moves among the metals", "saddles_on_the_way": 2, "H_moves_Å": [0.21, 2.55], "film's_change": {"furthest_move": "O by 1.54 Å", "move_over_0.5_Å": "5 O", "bonds_broken": "3 In–O and 2 Zn–O", "bonds_made": "2 In–O and 2 Zn–O"}, "saddle": {"its_unstable_mode_moves_most": "H", "hydrogen": [{"nearest_O_Å": 2.594, "its_metals": "In at 1.84 Å (5 O), In at 1.93 Å (4 O)", "other_H_Å": 2.506, "Bader_charge_e": -0.46}, {"nearest_O_Å": 2.555, "its_metals": "In at 2.06 Å (5 O), In at 2.09 Å (5 O), In at 2.33 Å (4 O)", "other_H_Å": 2.506, "Bader_charge_e": -0.49}], "atoms_within_3.5_Å_of_the_moving_H_xyz": "H 0.00 0.00 0.00; In 0.86 -0.69 1.74; In -1.95 -0.73 -0.23; In 1.19 1.64 -1.16; H -0.17 0.92 -2.32; O -0.77 -2.14 1.15; O 2.22 -0.13 -1.44; O -0.22 1.00 2.54; Zn -1.18 2.18 1.31; O -0.30 2.79 -0.25; O -2.58 0.72 1.21; Zn 1.46 -1.60 -2.30; O 2.65 -1.60 1.01; O -2.84 0.75 -1.56; Zn -0.56 -3.35 -0.37", "imaginary_wavenumber_cm⁻¹": 81}, "end": {"hydrogen_is": "two H on metals", "hydrogen": [{"nearest_O_Å": 2.679, "its_metals": "In at 1.91 Å (5 O), In at 1.96 Å (4 O)", "other_H_Å": 3.207, "Bader_charge_e": -0.48}, {"nearest_O_Å": 2.55, "its_metals": "In at 1.86 Å (4 O), In at 1.87 Å (5 O)", "other_H_Å": 3.207, "Bader_charge_e": -0.46}]}, "end_over_the_start_eV": {"r²SCAN": -0.02, "HSE06": -0.05, "DD-PBE0": -0.05, "HISS": -0.16, "HSE06, relaxed": -0.03}, "barrier_eV": {"r²SCAN": 0.3, "HSE06": 0.35, "DD-PBE0": 0.35, "HISS": 0.35, "HSE06, relaxed": 0.39}, "barrier's_range_across_methods": {"eV": 0.09, "percent_of_their_mean": 26}, "zero-point_change_eV": -0.01, "other_saddles_that_slow_it": [{"over_r²SCAN's_highest_eV": {"r²SCAN": -0.07, "HSE06": -0.15, "DD-PBE0": -0.16, "HISS": -0.23}, "imaginary_wavenumber_cm⁻¹": 80, "zero-point_change_eV": 0.02, "prefactor_THz": {"100 °C": 3.2, "250 °C": 3.9, "400 °C": 4.3}}], "rates": {"100 °C": {"prefactor_THz": 5.4, "log10_of_the_rate_per_second": {"r²SCAN": 8.7, "HSE06": 8.0, "DD-PBE0": 8.0, "HISS": 8.0, "HSE06, relaxed": 7.5}, "range_in_decades": 1.1, "H's_rate_over_D's": 1.2}, "250 °C": {"prefactor_THz": 4.8, "log10_of_the_rate_per_second": {"r²SCAN": 9.7, "HSE06": 9.3, "DD-PBE0": 9.3, "HISS": 9.3, "HSE06, relaxed": 8.9}, "range_in_decades": 0.8, "H's_rate_over_D's": 1.1}, "400 °C": {"prefactor_THz": 4.5, "log10_of_the_rate_per_second": {"r²SCAN": 10.3, "HSE06": 10.0, "DD-PBE0": 10.0, "HISS": 10.0, "HSE06, relaxed": 9.7}, "range_in_decades": 0.6, "H's_rate_over_D's": 1.1}}, "notes": ["Its rates, and H's over D's (in r²SCAN), count the other saddle given too, while the barrier and the prefactor beside them are those of r²SCAN's highest alone. A height over it is from single points at both saddles, as the search left them, with spin tested only at a narrow gap. Relaxed HSE06 takes HSE06's."]}, {"hop": "H moves among the metals", "saddles_on_the_way": 1, "H_moves_Å": [2.53, 1.33], "film's_change": {"furthest_move": "O by 1.20 Å", "move_over_0.5_Å": "3 O, 1 In and 1 Zn", "bonds_broken": "3 In–O and 1 Zn–O", "bonds_made": "2 In–O"}, "saddle": {"its_unstable_mode_moves_most": "H", "hydrogen": [{"nearest_O_Å": 2.411, "its_metals": "In at 1.73 Å (4 O), Zn at 2.20 Å (4 O)", "other_H_Å": 2.174, "Bader_charge_e": -0.37}, {"nearest_O_Å": 2.511, "its_metals": "In at 1.84 Å (5 O), In at 2.12 Å (5 O)", "other_H_Å": 2.174, "Bader_charge_e": -0.46}], "atoms_within_3.5_Å_of_the_moving_H_xyz": "H 0.00 0.00 0.00; In 0.85 -0.23 -1.49; H 1.00 -0.18 1.92; Zn -2.09 -0.09 -0.65; O -2.03 -0.28 1.27; O -0.13 2.38 -0.77; In -0.47 -1.19 2.41; O -1.03 -0.51 -2.50; O 1.47 -2.21 -0.99; In -0.42 3.07 1.11; Zn -0.08 -3.29 -0.50; O -0.61 -3.10 1.36; O 1.71 1.24 -2.74", "imaginary_wavenumber_cm⁻¹": 150}, "end": {"hydrogen_is": "two H on metals", "hydrogen": [{"nearest_O_Å": 2.505, "its_metals": "Zn at 1.66 Å (3 O), In at 1.80 Å (4 O)", "other_H_Å": 2.592, "Bader_charge_e": -0.42}, {"nearest_O_Å": 2.686, "its_metals": "In at 1.88 Å (5 O), In at 2.28 Å (5 O)", "other_H_Å": 2.592, "Bader_charge_e": -0.48}]}, "end_over_the_start_eV": {"r²SCAN": 0.18, "HSE06": 0.21, "DD-PBE0": 0.21, "HISS": 0.21, "HSE06, relaxed": 0.22}, "barrier_eV": {"r²SCAN": 0.59, "HSE06": 0.55, "DD-PBE0": 0.55, "HISS": 0.55, "HSE06, relaxed": 0.57}, "barrier's_range_across_methods": {"eV": 0.04, "percent_of_their_mean": 8}, "zero-point_change_eV": -0.02, "rates": {"100 °C": {"prefactor_THz": 11.0, "log10_of_the_rate_per_second": {"r²SCAN": 5.1, "HSE06": 5.6, "DD-PBE0": 5.6, "HISS": 5.7, "HSE06, relaxed": 5.3}, "range_in_decades": 0.6, "H's_rate_over_D's": 1.2}, "250 °C": {"prefactor_THz": 11.0, "log10_of_the_rate_per_second": {"r²SCAN": 7.4, "HSE06": 7.7, "DD-PBE0": 7.7, "HISS": 7.8, "HSE06, relaxed": 7.5}, "range_in_decades": 0.4, "H's_rate_over_D's": 1.2}, "400 °C": {"prefactor_THz": 10.0, "log10_of_the_rate_per_second": {"r²SCAN": 8.6, "HSE06": 8.9, "DD-PBE0": 8.9, "HISS": 8.9, "HSE06, relaxed": 8.7}, "range_in_decades": 0.3, "H's_rate_over_D's": 1.2}}}, {"hop": "from two H on metals to one H on metal and a hydroxyl", "saddles_on_the_way": 1, "H_moves_Å": [0.11, 2.19], "film's_change": {"furthest_move": "O by 0.57 Å", "move_over_0.5_Å": "1 O", "bonds_broken": "1 In–O"}, "saddle": {"its_unstable_mode_moves_most": "H", "hydrogen": [{"nearest_O_Å": 2.637, "its_metals": "In at 1.89 Å (5 O), In at 2.06 Å (5 O)", "other_H_Å": 3.744, "Bader_charge_e": -0.48}, {"nearest_O_Å": 1.459, "its_metals": "In at 1.94 Å (4 O), In at 2.21 Å (4 O)", "other_H_Å": 3.744, "Bader_charge_e": -0.12}], "atoms_within_3.5_Å_of_the_moving_H_xyz": "H 0.00 0.00 0.00; O -0.15 -1.33 0.57; In -1.35 0.84 -1.12; In 1.77 0.91 0.95; Zn -0.06 -2.04 -1.23; Zn -1.98 -1.41 1.43; O -1.57 -1.10 -2.17; O 1.30 -0.26 2.66; O -2.96 -0.36 -0.09; O -1.90 2.36 0.39; O 1.67 -1.80 -2.05; O 1.24 2.91 0.62; O 2.45 1.25 -1.70; In 1.00 -2.27 2.16; O 3.38 -0.28 0.29", "imaginary_wavenumber_cm⁻¹": 1175}, "end": {"hydrogen_is": "one H on metal and a hydroxyl", "hydrogen": [{"nearest_O_Å": 2.645, "its_metals": "In at 1.86 Å (5 O), In at 2.06 Å (5 O)", "other_H_Å": 4.462, "Bader_charge_e": -0.48}, {"nearest_O_Å": 0.985, "next_O_Å": 2.54, "between_those_O_Å": 2.79, "nearest_O's_metals": "Zn at 2.00 Å (4 O), Zn at 2.07 Å (5 O), In at 2.24 Å (5 O)", "other_H_Å": 4.462, "Bader_charge_e": 0.44}], "trapped_electrons": {"of_the_highest_filled_level": "In with 4 O has 20% (and gains 0.74 e), In with 4 O has 6% (and gains 0.27 e)", "closest_of_those_metals": "In–In at 3.64 Å, against 3.74 in the perfect film"}}, "end_over_the_start_eV": {"r²SCAN": 0.17, "HSE06": 0.14, "DD-PBE0": 0.17, "HISS": 0.33, "HSE06, relaxed": 0.18}, "barrier_eV": {"r²SCAN": 0.83, "HSE06": 0.91, "DD-PBE0": 0.94, "HISS": 1.14, "HSE06, relaxed": 0.93}, "barrier's_range_across_methods": {"eV": 0.3, "percent_of_their_mean": 32}, "zero-point_change_eV": -0.08, "rates": {"100 °C": {"prefactor_THz": 140.0, "log10_of_the_rate_per_second": {"r²SCAN": 2.9, "HSE06": 1.8, "DD-PBE0": 1.4, "HISS": -1.2, "HSE06, relaxed": 1.6}, "range_in_decades": 4.1, "H's_rate_over_D's": 3.8}, "250 °C": {"prefactor_THz": 46.0, "log10_of_the_rate_per_second": {"r²SCAN": 5.6, "HSE06": 4.9, "DD-PBE0": 4.6, "HISS": 2.7, "HSE06, relaxed": 4.7}, "range_in_decades": 2.9, "H's_rate_over_D's": 2.3}, "400 °C": {"prefactor_THz": 29.0, "log10_of_the_rate_per_second": {"r²SCAN": 7.2, "HSE06": 6.6, "DD-PBE0": 6.4, "HISS": 5.0, "HSE06, relaxed": 6.5}, "range_in_decades": 2.3, "H's_rate_over_D's": 1.9}}, "notes": ["At the end, in r²SCAN, the highest filled level lies over the conduction edge or within 0.3 eV of it, so in a larger cell the band may take its electrons."]}]}], "note_on_the_runs": "A run of rough relaxations has up to four, with the time of all and the steps of the longest.", "run_times": ["rough r²SCAN relaxations of a search, in our DFT code, 48 runs (163 atoms): 335 to 1,887 s each on 4 vCPUs (AMD EPYC, Intel Xeon).", "rough r²SCAN bands, with their saddles and descents, in our DFT code, 36 runs (163 atoms): 127 to 6,426 s each on 4 vCPUs (AMD EPYC, Intel Xeon).", "r²SCAN saddle search and single point, in our DFT code, 4 runs (163 atoms): 169 to 291 s each on 8 vCPUs (AMD EPYC, Intel Xeon).", "single points in HSE06, DD-PBE0, HISS, with the search for lower states, in our DFT code, 6 runs (163 atoms): 40 to 53 s each on one H100.", "HSE06 saddle search and single point, in our DFT code, 3 runs (163 atoms): 29 to 54 s each on one H100.", "r²SCAN relaxation and single point, in our DFT code, 3 runs (163 atoms): 225 to 657 s each on 8 vCPUs (AMD EPYC, Intel Xeon).", "HSE06 relaxation and single point, in our DFT code, 3 runs (163 atoms): 29 to 36 s each on one H100.", "the whole cell's rough r²SCAN force constants, by finite differences, in our DFT code, 5 runs (163 atoms): 180 to 270 s each on one H100.", "single points in r²SCAN, HSE06, DD-PBE0, HISS, with the search for lower states, in our DFT code, 2 runs (163 atoms): 39 to 44 s each on one H100."]}